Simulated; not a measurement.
{"material": "amorphous Si₅₄La₄₆ oxynitride with 39% N", "family": "silicate, aluminate and oxynitride glasses", "design": {"Al": 0, "Mg": 0, "Sr": 0, "La": 46, "Y": 0, "Sc": 0, "Ta": 0, "Ti": 0, "nitrogen": 39}, "nominal_atomic_percent": {"Si": 21.76, "La": 18.54, "O": 36.41, "N": 23.28}, "method": "One small cell of this glass, which a learned potential quenched from the melt. r²SCAN in the DFT code relaxed the atoms without spin, in a cell whose volume the potential had set, and HSE06 was run on the result. A gap lies between a cell's highest filled and lowest empty levels at Γ, so tail and defect states count. The formation energy is from the elements' crystals and O₂ and N₂ molecules, with no correction. The quench is many orders of magnitude faster than any real melt's, and the glass has no hydrogen or pores, so a deposited film may be denser or lighter. This composition may crystallise, unmix or lose nitrogen when it is really melted.", "check_against_measurements": "None of these values has been checked against measurements.", "atoms_in_the_cell": {"La": 15, "N": 19, "O": 30, "Si": 18}, "shows_crystalline_order": false, "formation_energy_ev_per_atom": -2.543, "r2scan_gap_ev": 3.311, "hse06_gap_ev": 4.302, "relaxation": {"converged": true, "steps": 10, "energy_change_ev": -0.179, "largest_force_left_ev_per_angstrom": 0.057}, "structure_from_the_learned_potential": {"cubic_cell_side_angstrom": 10.548, "positions_angstrom": {"La": [[4.06, 3.067, 8.407], [10.374, 2.886, 6.652], [5.935, 10.252, 9.682], [2.813, 7.187, 4.985], [1.778, 5.855, 8.291], [2.808, 2.674, 4.36], [2.756, 10.483, 7.285], [7.194, 0.837, 2.5], [0.183, 6.399, 1.768], [6.59, 8.318, 4.549], [7.86, 4.704, 3.887], [8.533, 7.189, 7.646], [1.307, 9.881, 2.53], [6.708, 1.328, 6.299], [10.264, 2.958, 10.518]], "N": [[8.006, 9.662, 0.802], [0.207, 8.961, 0.662], [1.94, 8.418, 8.893], [3.935, 4.016, 1.828], [4.137, 4.729, 4.574], [2.489, 2.34, 0.056], [5.735, 8.876, 1.542], [3.463, 10.356, 10.273], [5.237, 1.834, 0.504], [10.183, 0.216, 3.952], [4.223, 6.143, 6.985], [9.181, 8.295, 5.492], [9.595, 8.994, 8.908], [5.965, 3.906, 6.75], [3.67, 8.825, 3.374], [3.296, 0.909, 2.425], [9.982, 0.342, 6.718], [4.671, 8.276, 9.019], [9.59, 0.829, 9.697]], "O": [[2.94, 0.331, 4.928], [6.164, 4.477, 0.33], [7.596, 10.462, 7.956], [2.445, 2.496, 6.786], [1.24, 4.491, 1.035], [4.076, 8.728, 6.369], [6.465, 3.13, 2.588], [8.157, 2.714, 7.763], [7.826, 7.481, 2.659], [3.184, 7.871, 0.833], [6.446, 7.861, 7.029], [4.83, 6.556, 2.564], [8.56, 2.456, 4.573], [7.572, 5.143, 8.843], [7.798, 10.338, 4.908], [3.224, 4.809, 9.83], [0.777, 7.977, 3.826], [0.068, 6.686, 9.706], [0.536, 2.837, 4.204], [7.334, 6.995, 0.095], [4.842, 0.978, 7.734], [0.422, 4.004, 8.499], [2.364, 5.919, 3.004], [6.361, 6.032, 5.083], [5.468, 0.327, 4.122], [8.773, 4.877, 0.803], [0.731, 6.615, 6.103], [8.571, 4.924, 6.449], [9.419, 2.046, 2.13], [9.793, 5.944, 3.961]], "Si": [[7.26, 8.185, 1.303], [4.857, 7.706, 7.454], [5.471, 3.331, 1.306], [2.701, 3.932, 0.577], [3.954, 10.474, 3.675], [9.86, 1.867, 3.69], [7.478, 5.357, 10.505], [3.298, 8.716, 9.915], [5.167, 5.191, 5.878], [0.443, 8.284, 9.635], [9.399, 10.031, 5.299], [9.225, 0.015, 8.207], [7.513, 4.171, 7.455], [9.448, 9.883, 10.532], [3.858, 5.283, 2.973], [10.314, 7.201, 4.88], [3.577, 1.182, 0.723], [4.349, 8.062, 2.005]]}}, "structure_relaxed_by_dft": {"cubic_cell_side_angstrom": 10.548, "positions_angstrom": {"La": [[4.061, 3.068, 8.443], [10.358, 2.899, 6.664], [5.954, 10.282, 9.746], [2.826, 7.206, 4.971], [1.859, 5.89, 8.314], [2.813, 2.628, 4.378], [2.917, 10.448, 7.284], [7.233, 0.813, 2.537], [0.19, 6.426, 1.779], [6.562, 8.303, 4.584], [7.853, 4.739, 3.806], [8.649, 7.124, 7.693], [1.28, 9.926, 2.52], [6.73, 1.335, 6.306], [10.252, 2.978, 10.478]], "N": [[8.024, 9.647, 0.832], [0.214, 8.953, 0.642], [1.951, 8.44, 8.863], [3.891, 3.999, 1.86], [4.048, 4.763, 4.606], [2.43, 2.343, 0.081], [5.77, 8.85, 1.598], [3.477, 10.353, 10.327], [5.193, 1.873, 0.493], [10.097, 0.218, 3.918], [4.227, 6.167, 6.974], [9.187, 8.314, 5.505], [9.597, 9.004, 8.886], [5.941, 3.904, 6.755], [3.626, 8.829, 3.295], [3.27, 0.951, 2.454], [9.881, 0.399, 6.696], [4.65, 8.404, 8.917], [9.538, 0.835, 9.697]], "O": [[2.931, 0.258, 4.927], [6.136, 4.517, 0.392], [7.557, 10.451, 7.958], [2.496, 2.408, 6.798], [1.214, 4.536, 1.006], [4.313, 8.701, 6.228], [6.432, 3.12, 2.607], [8.123, 2.719, 7.777], [7.869, 7.399, 2.645], [3.247, 7.815, 0.758], [6.547, 7.731, 7.079], [4.805, 6.537, 2.588], [8.528, 2.467, 4.53], [7.58, 5.1, 8.879], [7.754, 10.325, 4.89], [3.227, 4.789, 9.856], [0.77, 7.991, 3.82], [0.072, 6.703, 9.66], [0.536, 2.809, 4.261], [7.345, 7.002, 0.072], [4.897, 0.995, 7.769], [0.47, 4.03, 8.462], [2.319, 5.929, 2.987], [6.327, 5.986, 5.013], [5.453, 0.31, 4.114], [8.744, 4.878, 0.845], [0.719, 6.664, 6.139], [8.544, 4.925, 6.473], [9.51, 2.092, 2.112], [9.821, 5.935, 3.999]], "Si": [[7.287, 8.156, 1.321], [4.942, 7.693, 7.428], [5.438, 3.338, 1.331], [2.668, 3.933, 0.595], [3.942, 10.457, 3.653], [9.855, 1.887, 3.689], [7.461, 5.362, 10.529], [3.304, 8.736, 9.895], [5.146, 5.185, 5.875], [0.456, 8.302, 9.612], [9.363, 10.045, 5.296], [9.183, 0.018, 8.198], [7.483, 4.17, 7.462], [9.439, 9.865, 10.517], [3.807, 5.282, 2.982], [10.318, 7.223, 4.887], [3.543, 1.201, 0.741], [4.356, 8.034, 1.978]]}}, "run_times": ["a learned potential's quench at 7 K/ps in LAMMPS, 4 melts to a run, 4 runs (397 to 402 atoms): 4,176 to 4,392 s each on 4 vCPUs (AMD EPYC).", "a learned potential's quench of 6 small cells in LAMMPS (82 atoms): 192 s on 4 vCPUs (AMD EPYC).", "r²SCAN relaxation, 6 runs (79 to 82 atoms): 43 to 72 s each on 16 vCPUs (Intel Xeon).", "r²SCAN single point, 6 runs (79 to 82 atoms): 9 to 13 s each on 16 vCPUs (Intel Xeon).", "HSE06 single point, 6 runs (79 to 82 atoms): 23 to 42 s each on 16 vCPUs (Intel Xeon)."]}